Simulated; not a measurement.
{"property": "how strain changes a point defect's energies", "host": "zinc-blende GaP", "formula": "GaP", "defect": "Zr on a site of Ga", "symbol": "Zr_Ga", "method": "Plane-wave PAW DFT, in a supercell of 256 sites with one k-point away from Γ, Gaussian smearing of 0.01 eV and no symmetry, at 0 K and without vibrations, dispersion or spin–orbit coupling. Each charge starts from its own lowest site, structure and spin, which a search of many sites, rebonded shapes and random moves had found in r²SCAN and HSE06, without strain. HSE06 relaxed the atoms to 0.005 eV/Å without strain, and to 0.01 at each strain of the series. DD-r²SCAN and r²SCAN each moved the atoms again, without strain. Each method has its own lattice and elastic constants, and its cutoff's middle is 390 eV in HSE06, 450 eV in DD-r²SCAN and 450 eV in r²SCAN. DD-r²SCAN is a dielectric-dependent global hybrid on r²SCAN, whose 10.7% of exact exchange is the inverse of r²SCAN's optical permittivity. G₀W₀ gives only the slope of the host's gap, on r²SCAN's orbitals and lattice and among 6×6×6 k-points. Each relaxed cell was searched for lower electronic states, with an open shell's net spin held. A strained one starts from the unstrained structure and magnetic order, so another form may come lower under strain. Dipoles come from the stress less the perfect supercell's, averaged over the defect's own symmetry. Charged formation energies have Kumagai and Oba's correction, with r²SCAN's static permittivity and its slope in the strain. Their dipoles take the band edge's own slope, in place of the program's estimated offset.", "known_error": "Against measurements, and as a share of their mean size, HSE06 missed the volumes of 12 dopants in Si, Ge, GaAs and diamond by 20% on average, the pressure shifts of 16 levels in Si, Ge, GaAs and InP by 19%, and the traceless dipoles of 6 defects in Si and diamond by 26%, with every clear sign right. Most of those levels' shifts are largely the band's own. No other host was checked, and so no oxide or nitride.", "definitions": "Strain and stress are positive in tension. The conventional cell's a lies along x and its b in the plane of x and y, and tensors are listed as xx, yy, zz, yz, xz and xy. The elastic dipole is minus the formation energy's slope in the strain, with the atoms' chemical potentials fixed. The relaxation volume is that energy's slope in the pressure, where 1 Å³ is 6.24 meV/GPa. It's the crystal's change of volume at a fixed number of sites. An atom's listed neighbours are only its nearest, and may leave out bonds that are over about a tenth longer. A charged defect's values depend on where its electrons go, and have the Fermi level tied to the valence band's top unless they name the conduction band. Where a strain splits either edge, dipoles and slopes take its mean, while the series takes the highest valence state and the lowest conduction one. Under biaxial strain the crystal is a film on the named plane with a free face, and under uniaxial stress a bar along the named direction with free sides, both by linear elasticity. Planes or directions that are alike in HSE06 are listed apart where another method tells them apart. They may be alike only by chance. Otherwise that method's state has less symmetry, or a slight distortion was averaged away in HSE06, and then which of them is singled out is arbitrary. Slopes are for the printed orientation under each equivalent plane or direction. The series takes at each sign the one that lowers the energy most, as if the defect could turn. Each charge is oriented and turned by itself, so the difference of two charges' printed slopes needn't be a level's.", "notes": ["At some strains the program doubted the state or energy of the charge 0 (changed_orbitals).", "The series has no value for the charge 0 at any strain, since its run didn't start in the same electronic state."], "host_crystal": {"space_group": "F-43m", "a_b_c_Å": {"HSE06": [5.465, 5.465, 5.465], "DD-r²SCAN": [5.444, 5.444, 5.444], "r²SCAN": [5.452, 5.452, 5.452]}, "volume_per_atom_Å3": {"HSE06": 20.4, "DD-r²SCAN": 20.17, "r²SCAN": 20.26}, "bulk_modulus_GPa": {"HSE06": 88, "DD-r²SCAN": 91, "r²SCAN": 88}, "elastic_constants_in_HSE06_GPa": {"C11": 142, "C12": 61, "C44": 72}, "band_gap_eV": {"HSE06": 2.27, "DD-r²SCAN": 2.35, "r²SCAN": 1.85}, "gap_under_pressure_meV_per_GPa": {"HSE06": -20.1, "DD-r²SCAN": -17.8, "r²SCAN": -19.1, "G₀W₀": -13.3}, "dipole_to_add_per_unit_charge_for_the_conduction_band_in_HSE06_eV": [-1.8, -1.8, -1.8, 0.0, 0.0, 0.0]}, "states": [{"charge": 1, "net_spin_μB": 0, "structure_in_HSE06": {"point_group_within_0.04_Å": "-43m", "in_words": "One Zr has 4 P at 2.51 Å, and lies on a site of Ga, which in the perfect crystal has 4 neighbours at a mean 2.37 Å.", "nearest_atoms_Å": ["Zr 0.00 0.00 0.00", "P -1.45 -1.45 -1.45", "P 1.45 1.45 -1.45", "P 1.45 -1.45 1.45", "P -1.45 1.45 1.45"]}, "Bader_charges_and_volumes_in_HSE06": "Zr +1.90 e and 16.0 Å³; the perfect host's Ga +0.97 e and 14.6 Å³; the perfect host's P -0.97 e and 26.2 Å³", "elastic_dipole_eV": {"HSE06": [7.5, 7.5, 7.5, 0.0, 0.0, 0.0], "DD-r²SCAN": [8.0, 8.0, 8.0, 0.0, 0.0, 0.0], "r²SCAN": [7.8, 7.8, 7.8, 0.0, 0.0, 0.0]}, "relaxation_volume_Å3": {"HSE06": 13.7, "DD-r²SCAN": 14.1, "r²SCAN": 14.3}, "relaxation_volume_with_the_Fermi_level_at_the_conduction_band_Å3": {"HSE06": 10.5, "DD-r²SCAN": 11.2, "r²SCAN": 11.2}, "slopes_of_the_formation_energy": {"meV_per_%_of_biaxial_strain": {"(0 0 1), (0 1 0), (1 0 0)": {"HSE06": -86, "DD-r²SCAN": -91, "r²SCAN": -90}}, "meV_per_%_of_strain_under_uniaxial_stress": {"[1 1 0], [1 -1 0], [1 0 -1], [0 1 1], [0 1 -1], [1 0 1]": {"HSE06": -42, "DD-r²SCAN": -45, "r²SCAN": -44}}}}, {"charge": 0, "net_spin_μB": 1, "structure_in_HSE06": {"point_group_within_0.04_Å": "-42m", "in_words": "One Zr has 4 P at 2.52 Å, and lies on a site of Ga, which in the perfect crystal has 4 neighbours at a mean 2.37 Å. The largest moments, in μB, are 0.63 on Zr.", "nearest_atoms_Å": ["Zr 0.00 0.00 0.00", "P -1.45 -1.45 -1.47", "P 1.45 1.45 -1.47", "P 1.45 -1.45 1.47", "P -1.45 1.45 1.47"]}, "Bader_charges_and_volumes_in_HSE06": "Zr +1.70 e and 17.2 Å³", "elastic_dipole_eV": {"HSE06": [6.1, 6.1, 8.8, 0.0, 0.0, 0.0], "DD-r²SCAN": [7.2, 6.0, 9.2, 0.0, 0.0, 0.0], "r²SCAN": [5.7, 6.9, 8.9, 0.0, 0.0, 0.0]}, "relaxation_volume_Å3": {"HSE06": 12.8, "DD-r²SCAN": 13.2, "r²SCAN": 13.1}, "slopes_of_the_formation_energy": {"meV_per_%_of_biaxial_strain": {"(0 0 1)": {"HSE06": -48, "DD-r²SCAN": -53, "r²SCAN": -50}, "(0 1 0)": {"HSE06": -96, "DD-r²SCAN": -113, "r²SCAN": -87}, "(1 0 0)": {"HSE06": -96, "DD-r²SCAN": -91, "r²SCAN": -111}}, "meV_per_%_of_strain_under_uniaxial_stress": {"[1 1 0], [1 -1 0]": {"HSE06": -23, "DD-r²SCAN": -26, "r²SCAN": -24}, "[1 0 -1], [1 0 1]": {"HSE06": -47, "DD-r²SCAN": -55, "r²SCAN": -43}, "[0 1 1], [0 1 -1]": {"HSE06": -47, "DD-r²SCAN": -45, "r²SCAN": -54}}}}, {"charge": -1, "net_spin_μB": 2, "structure_in_HSE06": {"point_group_within_0.04_Å": "-43m", "in_words": "One Zr has 4 P at 2.52 Å, and lies on a site of Ga, which in the perfect crystal has 4 neighbours at a mean 2.37 Å. The largest moments, in μB, are 1.08 on Zr.", "nearest_atoms_Å": ["Zr 0.00 0.00 0.00", "P -1.46 -1.46 -1.46", "P 1.46 1.46 -1.46", "P 1.46 -1.46 1.46", "P -1.46 1.46 1.46"]}, "Bader_charges_and_volumes_in_HSE06": "Zr +1.51 e and 18.1 Å³", "elastic_dipole_eV": {"HSE06": [6.7, 6.7, 6.7, 0.0, 0.0, 0.0], "DD-r²SCAN": [7.3, 7.3, 7.3, 0.0, 0.0, 0.0], "r²SCAN": [6.8, 6.8, 6.8, 0.0, 0.0, 0.0]}, "relaxation_volume_Å3": {"HSE06": 12.3, "DD-r²SCAN": 12.8, "r²SCAN": 12.3}, "relaxation_volume_with_the_Fermi_level_at_the_conduction_band_Å3": {"HSE06": 15.5, "DD-r²SCAN": 15.7, "r²SCAN": 15.4}, "slopes_of_the_formation_energy": {"meV_per_%_of_biaxial_strain": {"(0 0 1), (0 1 0), (1 0 0)": {"HSE06": -77, "DD-r²SCAN": -83, "r²SCAN": -78}}, "meV_per_%_of_strain_under_uniaxial_stress": {"[1 1 0], [1 -1 0], [1 0 -1], [0 1 1], [0 1 -1], [1 0 1]": {"HSE06": -38, "DD-r²SCAN": -41, "r²SCAN": -38}}}}], "levels": [{"transition": "(+1/0)", "above_the_valence_band_eV": {"HSE06": 1.3, "DD-r²SCAN": 1.32, "r²SCAN": 1.07}, "growth_of_its_distance_from_the_valence_band_meV_per_GPa": {"HSE06": -5, "DD-r²SCAN": -5, "r²SCAN": -7}, "growth_of_its_distance_from_the_conduction_band_meV_per_GPa": {"HSE06": -15, "DD-r²SCAN": -13, "r²SCAN": -12}}, {"transition": "(0/-1)", "above_the_valence_band_eV": {"HSE06": 1.97, "DD-r²SCAN": 1.94, "r²SCAN": 1.61}, "growth_of_its_distance_from_the_valence_band_meV_per_GPa": {"HSE06": -3, "DD-r²SCAN": -3, "r²SCAN": -5}, "growth_of_its_distance_from_the_conduction_band_meV_per_GPa": {"HSE06": -17, "DD-r²SCAN": -15, "r²SCAN": -14}}], "agreement_of_the_methods": "Each of the defect's volumes and slopes has 3 methods. Of the 19 that aren't close to zero, they agree on every sign, and their range is a median 11% of the largest size. They agree on the order of the charges' volumes.", "series_in_HSE06": {"hydrostatic_pressure": {"volume_change_%": [-1.5, 0.0, 1.5], "pressure_GPa": [1.36, 0.0, -1.27], "band_gap_eV": [2.246, 2.271, 2.295], "charge_+1": {"change_in_formation_energy_meV": [114, 0, -109], "the_same_at_the_conduction_band_meV": [89, 0, -85], "mean_distance_from_Zr_to_its_4_nearest_P_Å": [2.499, 2.508, 2.516]}, "charge_0": {"change_in_formation_energy_meV": [null, 0, null], "mean_distance_from_Zr_to_its_4_nearest_P_Å": [null, 2.525, null]}, "charge_-1": {"change_in_formation_energy_meV": [103, 0, -101], "mean_distance_from_Zr_to_its_4_nearest_P_Å": [2.51, 2.521, 2.532]}, "(+1/0)_above_the_valence_band_eV": [null, 1.3, null], "(0/-1)_above_the_valence_band_eV": [null, 1.968, null]}, "biaxial_strain_on_(0 0 1)_unless_another_is_named": {"strain_%": [-2.0, -1.0, 0.0, 1.0, 2.0], "stress_GPa": [-3.21, -1.55, 0.0, 1.46, 2.82], "volume_change_per_unit_strain": 1.14, "band_gap_eV": [2.046, 2.16, 2.271, 2.114, 1.959], "rise_of_the_valence_top_beyond_its_mean_slope_meV": [81, 38, 0, 71, 139], "what_spin–orbit_coupling_would_add_to_that_rise_meV": [0, 0, 0, -18, -24], "charge_+1": {"change_in_formation_energy_meV": [235, 120, 0, -18, -44], "the_same_at_the_conduction_band_meV": [10, 9, 0, -174, -356], "mean_distance_from_Zr_to_its_4_nearest_P_Å": [2.495, 2.501, 2.508, 2.514, 2.521]}, "charge_0": {"change_in_formation_energy_meV": [null, null, 0, null, null], "mean_distance_from_Zr_to_its_4_nearest_P_Å": [null, null, 2.525, null, null]}, "charge_-1": {"change_in_formation_energy_meV": [57, 35, 0, -152, -306], "mean_distance_from_Zr_to_its_4_nearest_P_Å": [2.506, 2.513, 2.521, 2.528, 2.537]}, "(+1/0)_above_the_valence_band_eV": [null, null, 1.3, null, null], "(0/-1)_above_the_valence_band_eV": [null, null, 1.968, null, null]}, "uniaxial_stress_along_[1 1 0]_unless_another_is_named": {"strain_%": [-1.0, 0.0, 1.0], "stress_GPa": [-1.5, 0.0, 1.44], "volume_change_per_unit_strain": 0.56, "band_gap_eV": [2.175, 2.271, 2.183], "rise_of_the_valence_top_beyond_its_mean_slope_meV": [60, 0, 34], "what_spin–orbit_coupling_would_add_to_that_rise_meV": [-17, 0, -6], "charge_+1": {"change_in_formation_energy_meV": [98, 0, -11], "the_same_at_the_conduction_band_meV": [2, 0, -99], "mean_distance_from_Zr_to_its_4_nearest_P_Å": [2.505, 2.508, 2.511]}, "charge_0": {"change_in_formation_energy_meV": [null, 0, null], "mean_distance_from_Zr_to_its_4_nearest_P_Å": [null, 2.525, null]}, "charge_-1": {"change_in_formation_energy_meV": [-25, 0, -75], "mean_distance_from_Zr_to_its_4_nearest_P_Å": [2.517, 2.521, 2.525]}, "(+1/0)_above_the_valence_band_eV": [null, 1.3, null], "(0/-1)_above_the_valence_band_eV": [null, 1.968, null]}}, "run_times": ["HSE06 relaxation and search for lower states of the perfect supercell, in the DFT code (256 atoms): 56 s on one H200.", "HSE06 relaxation and search for lower states, in the DFT code, 4 runs (256 atoms): 60 to 264 s each on one H100.", "HSE06 relaxations and searches for lower states under strain of the perfect supercell, in the DFT code, 4 runs (256 atoms): 92 to 179 s each on one H200.", "HSE06 relaxations and searches for lower states under strain of the perfect supercell, in the DFT code (256 atoms): 179 s on one H100.", "HSE06 relaxations and searches for lower states under strain, in the DFT code, 3 runs (256 atoms): 443 to 1,324 s each on one H100.", "DD-r²SCAN relaxation and search for lower states of the perfect supercell, in the DFT code (256 atoms): 72 s on one H100.", "DD-r²SCAN relaxation and search for lower states, in the DFT code, 3 runs (256 atoms): 81 to 276 s each on one H100.", "r²SCAN relaxation and search for lower states of the perfect supercell, in the DFT code (256 atoms): 176 s on 32 vCPUs (AMD EPYC).", "r²SCAN relaxation and search for lower states, in the DFT code, 3 runs (256 atoms): 315 to 1,313 s each on 32 vCPUs (AMD EPYC, AMD EPYC 9755, Intel Xeon)."]}